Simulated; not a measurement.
{"property": "ideal tensile strength", "host": "CdTe", "host_structure": "zinc-blende", "load": "tension along [1 1 1]", "series": ["Ideal strengths of zinc-blende CdTe", "The ideal strength of zinc-blende crystals in tension along [1 1 1]"], "definition": "The crystal is stretched along [1 1 1], which is z, with its atoms and the other five stresses relaxed. The x axis is along [1 -1 0]. The ideal strength is the first peak of the true stress against the engineering strain, along a path that keeps the cell's periodicity and the symmetry that the load leaves. It is an upper bound for a crystal with no defects, and real ones usually fail far below it.", "method": "r²SCAN, PBEsol and RPBE each relaxed the crystal and followed its own path, in VASP 6.6.1 (a patched build), in a cell of 2 atoms with 3,456 k-points and Gaussian smearing of 0.1 eV. All values are from plane waves to 600 eV and the PAW datasets Cd_GW and Te (but Te_GW in HSE06). Stresses were corrected for the basis's Pulay stress. An optimiser of ours relaxed whatever the load's symmetry leaves free, until what was left should change the stress by about 1% or 0.02 GPa, though a point, even the peak, can be some 6% high where the crystal is about to give way. The highest point was then nudged, within that symmetry, and relaxed again more tightly. A fall of under 2% or 0.03 GPa isn't counted as a peak. The peak is the highest calculated point, so its strain can be off by half a step, and its stress can be about 2% low. HSE06 is a single point at r²SCAN's peak, on 108 k-points. Its stress is the slope of its energy along that path, with r²SCAN's change to the finer mesh added, so it only estimates its own peak. The runs had no spin. r²SCAN's path was tested near its highest stress, and further back if it was unstable there. The test took the phonons by finite displacements (Phonopy), at the 16 wavevectors of a supercell of 32 atoms with 28 k-points, and long waves in every direction from the elastic constants under that stress. It misses instabilities at other wavevectors, and any that has healed by that strain. Wavevectors are in the conventional cell's reciprocal vectors. Gaps are those on the k-mesh. There is no spin–orbit coupling, zero-point motion or temperature.", "known_errors": "On the cases calculated so far, the main method missed its check against published measurements, most of them taken from abstracts or at second hand: the limit in tension should be at least the strength of the best whiskers, nanowires and sheets, and was 2.4 times that at the median of 31 axes. But it was over 10% below in 5, mostly fcc metals along [1 1 0], whose measurements are themselves doubtful. Over all, the order was right in 84% of the pairs whose measurements differ by over 30%. In a sample of cases, a finer k-mesh with less smearing moved most peaks by under 1%, but several metals' by up to 7%. Where a curve pauses, the mesh can also decide whether that pause counts as the first peak, and so change the value severalfold. Single points in a second code, our DFT code, on the same structures gave most peak stresses within 2%, and all over 1 GPa within 6%. Where PBEsol's peak was estimated in the same way as HSE06's, as a test, it missed that functional's own by 1% at the median, but by over 10% in a few cases.", "peak_stress_GPa": {"r2SCAN": 6.56, "PBEsol": 7.03, "RPBE": 4.14, "HSE06": 6.23}, "agreement": "The methods span 2.89 GPa, or 48% of their mean size.", "strain_at_the_peak_percent": {"r2SCAN": 15.7, "PBEsol": 16.5, "RPBE": 12.5}, "how_the_path_ends": {"r2SCAN, PBEsol and RPBE": "The stress passes through a smooth peak."}, "earlier_instability": "In r²SCAN no tested phonon or long wave is clearly unstable at a strain of 15.0%, where the stress is 100% of its highest.", "peak_stress_over_modulus_under_this_load_r2SCAN": 0.127, "unstrained_crystal": {"space_group": "F-43m (216)", "conventional_cell_to_which_the_indices_refer": {"r2SCAN": {"a_ang": 6.554}, "PBEsol": {"a_ang": 6.489}, "RPBE": {"a_ang": 6.717}}, "modulus_under_this_load_from_the_elastic_constants_r2SCAN_GPa": 52, "the_same_from_a_parabola_through_the_path's_first_three_points_r2SCAN_GPa": 51, "structure_r2SCAN": {"cell_ang": [[-2.317, -1.338, 3.784], [2.317, -1.338, 3.784], [0.0, 2.675, 3.784]], "atoms_ang": ["Cd 0.000 0.000 0.000", "Te 0.000 0.000 2.838"]}}, "path_r2SCAN": {"columns": ["strain_percent", "stress_GPa", "energy_meV_per_atom", "volume_change_percent", "strain_along_x_percent", "strain_along_y_percent", "the_Cd–Te_bond_that_stretches_most_ang", "gap_eV"], "rows": ["0.0 | 0.0 | 0.0 | 0.0 | 0.0 | 0.0 | 2.838 | 1.16", "1.0 | 0.52 | 0.6 | 0.4 | -0.3 | -0.3 | 2.847 | 1.12", "2.5 | 1.31 | 3.5 | 1.1 | -0.7 | -0.7 | 2.863 | 1.06", "5.0 | 2.62 | 14.1 | 2.2 | -1.3 | -1.3 | 2.896 | 0.94", "7.5 | 3.89 | 31.4 | 3.4 | -1.9 | -1.9 | 2.934 | 0.8", "10.0 | 5.07 | 55.1 | 4.8 | -2.4 | -2.4 | 2.985 | 0.66", "12.5 | 6.03 | 84.1 | 6.3 | -2.8 | -2.8 | 3.049 | 0.53", "15.0 | 6.54 | 116.8 | 8.6 | -2.8 | -2.8 | 3.152 | 0.5", "15.7 | 6.56 | 125.8 | 9.2 | -2.8 | -2.8 | 3.185 | 0.52", "16.2 | 6.55 | 133.8 | 9.8 | -2.8 | -2.8 | 3.215 | 0.53", "16.9 | 6.44 | 142.2 | 10.6 | -2.7 | -2.7 | 3.255 | 0.56", "17.5 | 6.28 | 150.4 | 11.4 | -2.6 | -2.6 | 3.297 | 0.61"]}, "tests_of_stability_r2SCAN": {"columns": ["strain_percent", "lowest_phonon", "stiffness_of_the_softest_long_wave_GPa"], "rows": ["15.0 | 0.73 THz at q = (1, 0, 0) | 5.1"]}, "path_PBEsol_strain_percent_and_stress_GPa": "0.0 0.0; 1.0 0.52; 2.5 1.31; 5.0 2.63; 7.5 3.93; 10.0 5.14; 12.5 6.18; 15.0 6.88; 16.5 7.03; 17.0 7.01; 17.5 6.95; 18.1 6.86; 18.8 6.66; 20.0 6.02", "path_RPBE_strain_percent_and_stress_GPa": "0.0 0.0; 1.0 0.44; 2.5 1.1; 5.0 2.16; 7.5 3.1; 10.0 3.82; 12.5 4.14; 13.8 4.07; 15.0 3.78", "at_the_highest_stress_r2SCAN": {"space_group": "R3m (160)", "stresses_xx_yy_zz_yz_xz_xy_GPa_tension_positive": [0.0, 0.0, 6.56, 0.0, 0.0, 0.0], "bonds_in_the_cell_with_their_lengths_unstrained_and_here_ang": ["1 Cd–Te: 2.84 to 3.19", "3 Cd–Te: 2.84 to 2.86"], "structure": {"cell_ang": [[-2.251, -1.3, 4.376], [2.251, -1.3, 4.376], [0.0, 2.6, 4.376]], "atoms_ang": ["Cd 0.000 0.000 0.049", "Te 0.000 0.000 3.234"]}}, "gaps_there_on_HSE06's_mesh_eV": {"HSE06": 0.82, "r2SCAN": 0.51}, "run_times": ["r²SCAN relaxation of the crystal, in VASP (2 atoms): 207 s on 16 vCPUs (AMD EPYC).", "r²SCAN relaxations along the path, in VASP, 2 runs (2 atoms): 351 to 1,248 s each on 16 vCPUs (AMD EPYC).", "HSE06 single point at the peak, in VASP (2 atoms): 160 s on 32 vCPUs (AMD EPYC).", "r²SCAN single point at the peak, in VASP (2 atoms): 15 s on 16 vCPUs (AMD EPYC).", "r²SCAN phonons and stiffness of the unstrained crystal, in VASP (32 atoms): 2,375 s on 32 vCPUs (AMD EPYC).", "r²SCAN phonons and stiffness of the strained crystal, in VASP (32 atoms): 3,916 s on 32 vCPUs (AMD EPYC).", "PBEsol relaxation of the crystal, in VASP (2 atoms): 34 s on 16 vCPUs (AMD EPYC).", "PBEsol relaxations along the path, in VASP (2 atoms): 655 s on 16 vCPUs (AMD EPYC).", "RPBE relaxation of the crystal, in VASP (2 atoms): 53 s on 16 vCPUs (AMD EPYC).", "RPBE relaxations along the path, in VASP (2 atoms): 421 s on 16 vCPUs (AMD EPYC)."]}